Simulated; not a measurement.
{"formula": "K3GdSb2O6", "space_group": "P-3m1", "property": "band gap", "method": {"name": "HSE06, without phonons or spin–orbit coupling, but for the values that name the coupling", "program": "dft", "known_error": "In our tests on 31 oxides and halides of Zn, Cd, Ga, In, Ge, Sn or Sb, HSE06's gap was nearly always narrower than the measured one, by 0.55 eV on average."}, "notes": ["The least direct gap is taken within one spin.", "That is with the moments along c, and is only an estimate, since a magnet's band edges may be other states in the two methods.", "The remaining notes are on the crystal's structure and ground state.", "r²SCAN can choose the wrong magnetic order, or give one to a crystal that really has none."], "caution": "The crystal's structure or ground state is in some doubt; see the notes after the results.", "structure": {"cell": {"a": 6.089, "c": 7.113}, "sites": [["K", "1a", 0, 0, 0], ["K", "2d", "1/3", "2/3", 0.3563], ["Gd", "1b", 0, 0, 0.5], ["Sb", "2d", "1/3", "2/3", 0.8266], ["O", "6i", 0.1738, 0.8262, 0.6929]], "relaxed_in": "r²SCAN", "starting_structure": "a guess, made by putting other elements into another crystal's structure, and relaxing or resizing it with learned potentials"}, "values": {"band_gap_eV": 3.78, "gap_type": "indirect", "valence_top_at": "Γ", "conduction_bottom_at": "K", "least_direct_gap_eV": 4.23, "least_direct_gap_at": "Γ", "band_gap_with_spin_orbit_eV": 3.77}, "ground_state": {"method": "r²SCAN", "program": "dft", "energy_above_hull_meV_per_atom": 0, "band_gap_eV": 3.08, "band_gap_with_spin_orbit_eV": 3.07, "magnetic_order": "ferromagnetic", "kind_of_order_is_decided_in_this_method": false}, "notes_on_the_results": {"notes": ["Both edges belong to the majority spin.", "The gap with spin–orbit coupling is HSE06's, less the 0.01 eV that the coupling takes from the gap in r²SCAN on this structure.", "The remaining notes are on the crystal's structure and ground state.", "The magnetic order is undecided, since the lowest states are too close to rank with confidence.", "The gap depends on the order: in r²SCAN and on the same k-points, another state, with opposed spins and no net moment, has a gap that is 0.10 eV wider."]}, "run_times": {"this_property": ["HSE06 single point with band energies (12 atoms, 3×3×3 k-mesh, bands at 4 k-points, spin-polarised): 16 s on 16 vCPUs (AMD EPYC)."]}}